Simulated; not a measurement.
{"reaction": "RhH3F3 + SiH4 → RhH4F2 + SiH3F", "what": "Exchange of ligands in the gas: F on Rh changes places with H on the Si of SiH4.", "about": "One reaction of two uncharged molecules in the gas. The first is a precursor for atomic layer or chemical vapour deposition, a fragment of one or the product of its earlier exchanges, and the other a co-reactant, etchant, by-product or radical that it may meet. Such reactions run where doses overlap, and are only analogues of those on a surface. The reaction was listed by rule, so the same pair may react faster in another way, and its molecules may never have been made. Each is taken as a monomer, though some, such as BH3 and many of Al's, dimerise. Formulas show which atoms are joined, and no multiple bonds.", "method": {"program": "PySCF 2.15.1, in Gaussian basis sets with density fitting. Elements beyond Kr have scalar-relativistic core potentials, and lighter ones no relativity.", "search": "The learned potential OrbMol-v2 searched each molecule's shapes, conformers and spins. It sought the path from random guesses with the bonds half made, and by drawing the free molecules together, and followed each saddle down on both sides. Isomers of one complex are taken to interconvert freely.", "structures": "The lowest few forms of each molecule and the lowest path's saddles were relaxed in ωB97X-D3(BJ), in def2-TZVP with def2-SVP on C and H. So were that path's intermediates, and the reactants' complex and the deepest one where the potential binds them by over 34 kJ/mol, in one whole spin. That functional also gave the harmonic vibrations (by finite differences), the dipoles, the Mayer bond orders and the Hirshfeld charges, whose free atoms are spherical, spin-restricted Hartree–Fock ones."}, "no_result": "RhH4F2 has no result, as its calculation gave no sound minimum. So no path was sought.", "run_times": ["search over shapes, conformers and spins, with the learned potential OrbMol-v2, 4 runs (5 to 7 atoms): 13 to 41 s each on 4 vCPUs (AMD EPYC, Intel Xeon).", "ωB97X-D3(BJ) relaxations and vibrations, and single points in four functionals, in PySCF, 2 runs (7 atoms): 1,072 to 1,160 s each on 16 vCPUs (AMD EPYC, Intel Xeon).", "ωB97X-D3(BJ) relaxations and vibrations, and single points in four functionals, in PySCF, 2 runs (5 atoms): 24 to 30 s each on 4 vCPUs (AMD EPYC)."]}